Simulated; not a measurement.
{"formula": "Cs4OAt2", "space_group": "I4/mmm", "property": "relaxed structure and formation energy", "method": {"name": "r²SCAN+rVV10", "program": "our DFT code", "known_error": "On compounds with a large volume per atom in our tests, it missed measured formation enthalpies by 0.06 eV per atom and volumes by 1.7% on average."}, "notes": ["A learned potential took the relaxation's first steps, and DFT finished it. No distortion of lower symmetry was looked for, except any that an order of spins or orbitals brings, so the crystal may be unstable against one.", "The values with spin–orbit coupling rest on a further run, with no atom moved. All the others leave it out. In our tests on six compounds, our DFT code and VASP differed by 0.01 eV per atom on average in the coupling's effect on the formation energy.", "The hull is built from a list of measured and predicted phases of these elements, in the same method. Most of those were relaxed by a learned potential and then loosely by DFT, which in a few left the potential's cell as it was.", "A label such as Cs1 counts that element's sites, in the structure's order.", "The formation energy is relative to bcc Cs, O₂ molecules and solid At₂ (a calculated form, as the solid has never been made).", "Our list of phases has no other structure of this formula, so none was compared.", "Nearly all the compounds of At from which the hull is built are copies of like elements' compounds, so a missing competing phase is likelier than usual.", "Spin–orbit coupling, left out unless a result names it, is strong in At. In our r²SCAN tests it raised four astatides' formation energies by 0.2 eV per At atom, lowered KAtF₄'s by as much, and narrowed the astatides' gaps by up to 0.9 eV.", "Astatine has no stable isotope, so this crystal is radioactive."], "caution": "Some of these results are doubtful; see the notes after them.", "structure": {"cell": {"a": 5.85, "c": 19.194}, "sites": [["Cs", "4c", 0, 0.5, 0], ["Cs", "4e", 0, 0, 0.1452], ["O", "2a", 0, 0, 0], ["At", "4e", 0, 0, 0.3554]], "relaxed_in": "r²SCAN+rVV10", "before_relaxation": {"source": "a guess, made by putting other elements into another crystal's structure, with its cell estimated from like compounds, by learned potentials and a fit to DFT's volumes", "space_group": "I4/mmm", "cell": {"a": 5.965, "c": 19.467}, "sites": [["Cs", "4c", 0, 0.5, 0], ["Cs", "4e", 0, 0, 0.145], ["O", "2a", 0, 0, 0], ["At", "4e", 0, 0, 0.3585]]}}, "values": {"formation_energy_eV_per_atom": -1.447, "energy_above_hull_meV_per_atom": 39, "band_gap_eV": 0.97, "gap_is_direct": true, "least_direct_gap_eV": 0.97, "density_g_per_cm3": 4.89, "volume_Å3_per_atom": 46.91, "magnetic_order": "none", "formation_energy_with_spin_orbit_eV_per_atom": -1.385, "band_gap_with_spin_orbit_eV": 0.96, "least_direct_gap_with_spin_orbit_eV": 0.96, "dimensions_of_bonding": 3, "is_polar": false, "nearest_neighbours_Å": {"Cs–O": 2.79, "Cs–At": 4.03}, "neighbours": {"Cs1": "2 O at 2.92 Å (180° apart), 4 At at 4.03 Å and 8 Cs (4 at 4.04 and 4 at 4.14 Å) [CsO₂At₄ octahedron, angles 87 to 93°]", "Cs2": "1 O at 2.79 Å, 5 At (1 at 4.04 and 4 at 4.14 Å) and 4 Cs at 4.04 Å [CsOAt₅ octahedron]", "O": "6 Cs (2 at 2.79 and 4 at 2.92 Å)", "At": "9 Cs (4 at 4.03, 1 at 4.04 and 4 at 4.14 Å)"}, "lowest_mixture_of_other_formulas": [{"formula": "Cs3OAt", "space_group": "P6_3/mmc", "share_of_atoms": 0.714, "formation_energy_eV_per_atom": -1.435, "structure_is_by_analogy": true}, {"formula": "CsAt", "space_group": "Pm-3m", "share_of_atoms": 0.286, "formation_energy_eV_per_atom": -1.614, "structure_is_by_analogy": true}], "energy_above_that_mixture_meV_per_atom": 39}, "notes_on_the_results": {"notes": ["The relaxed crystal is itself among the listed phases, one built by analogy with a form of Rb₄OI₂.", "No moments survive from a start with parallel spins.", "The band gap is direct, at Γ.", "Spin–orbit coupling changes the gap by at most a third, and on average narrows the direct gaps by under a third of the least one, so the bands are taken not to be inverted by it.", "At its size, the gap in r²SCAN+rVV10 is typically 20 to 40% too narrow, by our tests, and can be under half the real one."]}, "run_times": {"relaxation_and_ground_state": ["The learned potential PET-MAD, first guess at the structure, which DFT may not use (7 atoms): 16 s on 4 vCPUs (AMD EPYC).", "Our DFT code, r²SCAN+rVV10 single point, 2 runs (7 atoms): 25 s (36 k-points) and 52 s (32 k-points, spin-polarised) on 4 vCPUs (Intel Xeon).", "Our DFT code, r²SCAN+rVV10 relaxation (7 atoms, 75 k-points, 14 steps): 3.7 min on 4 vCPUs (Intel Xeon).", "Our DFT code, r²SCAN+rVV10 relaxation (7 atoms, 147 k-points, 2 steps): 8 s on 16 vCPUs (AMD EPYC).", "Our DFT code, r²SCAN+rVV10 single point with band energies, 2 runs (7 atoms, 64 k-points): 26 s (bands at 3 k-points) and 68 s (bands at 58 k-points) on 4 vCPUs (Intel Xeon).", "Our DFT code, r²SCAN+rVV10+SOC single point with band energies, 2 runs (7 atoms, 36 k-points): 36 s (bands at 7 k-points) and 2.2 min (with a search for the band edges over many further k-points) on 16 vCPUs (Intel Xeon).", "Together these used 74 vCPU-minutes."]}}